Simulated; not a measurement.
{"material": "Pm-3m YPd₃(100) on P2₁/m HfSe₃(001)", "family": "metals on semiconductors and insulators", "design": {"substrate": "HfSe3", "film": "YPd3", "fit": 1}, "method": "One abrupt interface between two stoichiometric slabs in vacuum, at 0 K, with the film strained to the substrate. Indices are on the axes of each space group's standard setting. Each crystal was relaxed beforehand in r²SCAN+rVV10 in VASP. The learned potential PET-MAD ranked its faces and endings, and with D3 chose the arrangement, and but for magnetic metals and some other magnets set the film's thinning and inner displacements and each slab's far face, which DFT holds as they are. r²SCAN+rVV10 in our DFT code (PAW, 480 eV, dipole correction) relaxed up to 6 Å on each side of the interface, and the same atoms of each slab alone, for up to three pairs of endings. The values are those of the pair with the highest work of separation less the cost of its two cuts, which is the potential's less what the bare slabs gain in DFT. Band edges are those of the unstrained bulk crystals in HSE06, plus any spin–orbit shift from r²SCAN in VASP, lined up by the atoms' potentials in each slab's middle, and followed to the interface along any field there.", "check_against_measurements": {"summary": "The barriers were compared with published measurements on 249 pairs, whatever face was measured and with a pair's two barriers related by its measured gap, and were 0.45 eV off for electrons and 0.53 for holes (root mean square), with the largest misses on wide gaps. Their differences between two substrates under one metal beat predicting none, though for electrons only narrowly without the gaps of over 5 eV, but those between two metals on one substrate didn't: they were 0.44 eV off against 0.38, though 70% of those measured at 0.2 eV or more had the right sign. The works were compared with those of 62 pairs, mostly from liquid drops on ceramics or glass and then raised by 28% (the median by which the solid metals' calculated surface energies exceed their liquids' measured surface tensions), and were 0.76 J/m² too high on average, most of all on nitrides, SiC and diamond, and their differences were worse than predicting none (1.04 against 0.54 J/m²). The dipole is unchecked. Where two metals' barriers were calculated to differ by 0.65 eV or more, the measured difference was typically a third of that, so a ranking of metals is the calculation's, and may not hold in real contacts. The 25 electron barriers that were calculated at 0.6 eV or less, with 1.5 eV or more for holes, were 0.5 eV too low on average. About a fifth of the library was added after this comparison: most of its magnets, ordered alloys and semimetals, every crystal of over 24 atoms, and those with Pr, Nd or a noble gas. Eleven electron barriers with those metals, seven of them Cr's, were then 0.77 eV off, or 0.43 without Cr on BN, which was 2.2 eV too low. Three more were stopped unfinished.", "properties": {"electron barrier": {"bar": "missed, with an error in a change of substrate of 0.63 eV, against a bar of 0.40 and 1.31 for predicting no change", "least_change_taken_as_resolved": "0.65 eV"}, "hole barrier": {"bar": "missed, with an error in a change of substrate of 0.80 eV, against a bar of 0.40 and 1.71 for predicting no change", "least_change_taken_as_resolved": "0.8 eV"}}, "failed": {"a barrier's change between two metals on one substrate": "an error of 0.44 eV, against a bar of 0.40 and 0.38 for predicting no change", "work of separation": "an error in a change of 1.04 J/m², against a bar of 0.45 and 0.54 for predicting no change"}}, "known_limit": "Against measurements of liquid metals on crystals with a gap, this method's works of separation did worse than predicting no change. They are those of ideal, clean faces, and can be many times the measured ones, above all on diamond, SiC and nitrides.", "warnings": ["Nothing tests how far the two crystals would react in time, or whether this interface could be grown. Other faces, endings or oxygen contents can give very different values."], "caution": "Some of these results are doubtful; see the notes after them.", "substrate": {"formula": "HfSe3", "space_group": "P2_1/m", "lattice_lengths_A": [5.377, 3.723, 9.495], "face": "(001)", "cells_in_the_ending": 1, "outer_planes_before_relaxing": "Se₂, Hf at 1.6 Å, Se at 2.6 Å", "on_the_relaxed_bare_face": "each element's outermost atom lies at a depth of 0.0 Å for Se and 1.6 Å for Hf", "hse06_gap_eV": 0.83, "r2scan_rvv10_gap_without_spin_orbit_coupling_eV": 0.45, "spin_orbit_coupling_included": true, "bare_ionisation_energy_eV": 5.62, "bare_electron_affinity_eV": 4.8}, "film": {"formula": "YPd3", "space_group": "Pm-3m", "lattice_lengths_A": [4.083, 4.083, 4.083], "face": "(100)", "cells_in_the_ending": 1, "outer_planes_before_relaxing": "YPd, Pd₂ at 2.0 Å", "on_the_relaxed_bare_face": "each element's outermost atom lies at a depth of 0.0 Å for Y and 0.2 Å for Pd", "note": "The lattice lengths are the unstrained crystal's, and the bare levels the strained film's.", "bare_work_function_eV": 3.64}, "fit": "6 cells of YPd₃(100) on 5 of HfSe₃(001), with [012] along [120], in 100.1 Å² and 192 atoms; the film is strained by +1.9% and −1.8% in the plane and +0.0% along its normal", "values": {"electron_barrier_eV": 0.15, "hole_barrier_eV": 0.68, "work_of_separation_J_per_m2": 1.69, "shortest_distance_across_A": 2.58, "interface_dipole_eV": -1.3}, "standard_errors": {"electron_barrier_eV": 0.2, "hole_barrier_eV": 0.2, "interface_dipole_eV": 0.2}, "definitions": {"electron_barrier_eV": "The substrate's conduction edge less the Fermi level.", "hole_barrier_eV": "The Fermi level less the substrate's valence edge.", "work_of_separation_J_per_m2": "The energy to part the interface into two relaxed slabs, with the film still strained.", "shortest_distance_across_A": "The shortest distance between an atom of the substrate and one of the film.", "interface_dipole_eV": "How far joining raises the film's levels against the substrate's, from where a common vacuum level puts them.", "standard_errors": "Rough allowances for tied endings, a field in a slab, charge in r²SCAN's bands or a semimetal's gap on the k-mesh. They aren't statistical, and leave out the method's own error."}, "search": ["the learned potential PET-MAD, with D3's dispersion, relaxed 32 placings of 2 pairs of endings, and has a work of separation of 1.94 J/m² for this one", "HfSe₃ ends, before relaxing and in one cell of its face, in Se₂, Hf at 1.6 Å, Se at 2.6 Å", "YPd₃ ends, before relaxing and in one cell of its face, in YPd, Pd₂ at 2.0 Å"], "other_endings": ["in the same DFT with YPd₃ ending in Pd₂, YPd at 2.0 Å, which ranks 0.25 J/m² behind: electron barrier 0.26 eV, hole barrier 0.57 eV, dipole −0.28 eV and work of separation 1.44 J/m², with a bare work function of 4.78 eV for YPd₃ and Pd–Se nearest across (its joined cell's furthest atom, of Se, moved 0.32 Å; less sure, for charge in r²SCAN's own bands)"], "bonding": "shortest distance across 2.58 Å (Pd–Se, the film's atom first); contacts within 1.17 times their covalent radii and 0.7 Å of both atoms' shortest: Pd–Se 6.0 per nm² at 2.58–2.98 Å, Y–Se 12.0 per nm² at 2.77–3.20 Å, Y–Hf 1.0 per nm² at 3.82 Å", "structure": {"cell_A": [[-7.446, 5.377, 0.0], [-3.723, -10.753, 0.0], [0.0, 0.0, 51.2]], "symbols": "Se Se Hf Se Se Hf Se Se Se Se Hf Se Se Hf Se Se Se Se Hf Se Se Hf Se Se Se Se Hf Se Se Hf Se Se Se Se Hf Se Se Hf Se Se Se Se Hf Se Se Hf Se Se Se Se Hf Se Se Hf Se Se Se Se Hf Se Se Hf Se Se Se Se Hf Se Se Hf Se Se Se Se Hf Se Se Hf Se Se Se Se Hf Se Se Hf Se Se Se Se Hf Se Se Hf Se Se Se Se Hf Se Se Hf Se Se Se Se Hf Se Se Hf Se Se Se Se Hf Se Se Hf Se Se Pd Pd Y Pd Pd Pd Y Pd Pd Pd Y Pd Pd Pd Y Pd Pd Pd Y Pd Pd Pd Y Pd Pd Pd Y Pd Pd Pd Y Pd Pd Pd Y Pd Pd Pd Y Pd Pd Pd Y Pd Pd Pd Y Pd Pd Pd Y Pd Pd Pd Y Pd Pd Pd Y Pd Pd Pd Y Pd Pd Pd Y Pd Pd Pd Y Pd", "substrate_atoms": 120, "positions_from_the_learned_potential_A": [[-6.51, -0.21, 6.83], [-6.52, -3.23, 6.85], [-4.66, -4.42, 8.45], [-4.65, -1.73, 9.44], [-6.52, -4.42, 10.42], [-6.52, -1.73, 11.41], [-4.65, -2.92, 13.0], [-4.65, -0.56, 13.04], [-6.52, -4.36, 16.25], [-6.52, -2.0, 16.28], [-4.65, -3.19, 17.88], [-4.65, -0.5, 18.86], [-6.52, -3.19, 19.84], [-6.52, -0.5, 20.82], [-4.65, -1.69, 22.42], [-4.65, -4.71, 22.45], [-6.52, -3.13, 25.66], [-6.52, -0.77, 25.7], [-4.65, -1.96, 27.29], [-4.63, -4.66, 28.31], [-6.51, -1.94, 29.24], [-6.52, -4.68, 30.23], [-4.55, -0.58, 31.98], [-4.65, -3.3, 31.59], [-10.24, -5.59, 6.83], [-6.52, 2.14, 6.85], [-4.66, 0.96, 8.45], [-8.38, -7.1, 9.44], [-6.52, 0.96, 10.42], [-6.52, 3.65, 11.41], [-4.65, 2.45, 13.0], [-8.38, -5.94, 13.04], [-6.52, 1.01, 16.25], [-6.52, 3.38, 16.28], [-4.65, 2.18, 17.88], [-8.38, -5.88, 18.86], [-6.52, 2.18, 19.84], [-10.24, -5.88, 20.82], [-8.38, -7.07, 22.42], [-4.65, 0.67, 22.45], [-6.52, 2.24, 25.66], [-6.52, 4.61, 25.7], [-8.38, -7.34, 27.29], [-4.67, 0.72, 28.34], [-6.52, 3.4, 29.24], [-6.51, 0.73, 30.31], [-8.46, -5.99, 31.75], [-4.75, 2.15, 31.89], [-2.79, -0.21, 6.83], [-2.8, -3.23, 6.85], [-8.38, 0.96, 8.45], [-0.93, -1.73, 9.44], [-2.79, -4.42, 10.42], [-2.79, -1.73, 11.41], [-8.38, 2.45, 13.0], [-0.93, -0.56, 13.04], [-2.79, -4.36, 16.25], [-2.79, -2.0, 16.28], [-8.38, 2.18, 17.88], [-0.93, -0.5, 18.86], [-2.79, -3.19, 19.84], [-2.79, -0.5, 20.82], [-0.93, -1.69, 22.42], [-8.38, 0.67, 22.45], [-2.79, -3.13, 25.66], [-2.79, -0.77, 25.7], [-0.93, -1.96, 27.29], [-8.36, 0.73, 28.34], [-2.79, -1.96, 29.24], [-2.76, -4.68, 30.28], [-0.93, -0.61, 31.59], [-8.48, 2.03, 31.98], [-6.51, -5.59, 6.83], [-6.52, -8.61, 6.85], [-4.66, -9.79, 8.45], [-4.65, -7.1, 9.44], [-2.79, 0.96, 10.42], [-6.52, -7.11, 11.41], [-4.65, -8.3, 13.0], [-4.65, -5.94, 13.04], [-2.79, 1.01, 16.25], [-6.52, -7.38, 16.28], [-4.65, -8.57, 17.88], [-4.65, -5.88, 18.86], [-6.52, -8.57, 19.84], [-6.52, -5.88, 20.82], [-4.65, -7.07, 22.42], [-0.93, 0.67, 22.45], [-6.52, -8.51, 25.66], [-6.52, -6.14, 25.7], [-4.65, -7.34, 27.29], [-4.68, -10.01, 28.3], [-6.5, -7.35, 29.28], [-2.81, 0.77, 30.27], [-4.75, -5.98, 32.01], [-4.55, -8.7, 32.01], [-2.79, -5.59, 6.83], [-10.24, -3.23, 6.85], [-8.38, -4.42, 8.45], [-8.38, -1.73, 9.44], [-10.24, -4.42, 10.42], [-2.79, -7.11, 11.41], [-8.38, -2.92, 13.0], [-8.38, -0.56, 13.04], [-10.24, -4.36, 16.25], [-2.79, -7.38, 16.28], [-8.38, -3.19, 17.88], [-8.38, -0.5, 18.86], [-10.24, -3.19, 19.84], [-2.79, -5.88, 20.82], [-8.38, -1.69, 22.42], [-8.38, -4.71, 22.45], [-10.24, -3.13, 25.66], [-2.79, -6.14, 25.7], [-8.38, -1.96, 27.29], [-8.37, -4.65, 28.27], [-2.8, -7.33, 29.28], [-10.23, -4.61, 30.22], [-8.28, -0.71, 31.88], [-8.29, -3.32, 31.76], [-7.45, 2.5, 44.37], [-8.38, -0.19, 44.36], [-6.51, 0.71, 42.42], [-1.86, -3.77, 42.39], [-7.45, 2.5, 40.36], [-8.38, -0.19, 40.36], [-6.52, 0.71, 38.36], [-1.85, -3.77, 38.34], [-7.42, 2.48, 36.3], [-8.38, -0.17, 36.28], [-6.52, 0.7, 34.04], [-1.86, -3.73, 34.41], [-9.31, -2.88, 44.37], [-10.24, -5.56, 44.36], [-8.38, -4.67, 42.42], [-3.72, -9.15, 42.39], [-9.31, -2.88, 40.36], [-10.24, -5.57, 40.36], [-8.38, -4.67, 38.36], [-3.73, -9.16, 38.34], [-9.33, -2.86, 36.3], [-10.24, -5.55, 36.31], [-8.38, -4.67, 34.28], [-3.73, -9.1, 34.42], [-3.72, -4.67, 44.37], [-4.66, -7.36, 44.36], [-2.79, -6.46, 42.42], [-5.59, -5.56, 42.39], [-3.72, -4.67, 40.36], [-4.65, -7.36, 40.36], [-2.79, -6.46, 38.36], [-5.58, -5.56, 38.34], [-3.68, -4.68, 36.29], [-4.65, -7.36, 36.33], [-2.76, -6.43, 34.16], [-5.58, -5.61, 34.41], [-5.58, -1.08, 44.37], [-6.52, -3.77, 44.36], [-4.65, -2.88, 42.42], [-7.45, -1.98, 42.39], [-5.59, -1.08, 40.36], [-6.52, -3.77, 40.36], [-4.66, -2.88, 38.36], [-7.45, -1.98, 38.34], [-5.61, -1.06, 36.3], [-6.51, -3.79, 36.31], [-4.66, -2.9, 34.32], [-7.43, -1.98, 34.46], [-1.86, 0.71, 44.37], [-2.79, -1.98, 44.36], [-0.93, -1.08, 42.42], [-3.72, -0.19, 42.39], [-1.86, 0.71, 40.36], [-2.79, -1.98, 40.36], [-0.93, -1.09, 38.36], [-3.73, -0.19, 38.34], [-1.9, 0.72, 36.29], [-2.79, -1.98, 36.35], [-0.93, -1.06, 34.32], [-3.73, -0.23, 34.41], [-7.45, -6.46, 44.37], [-4.66, 1.6, 44.36], [-6.51, -8.25, 42.42], [-5.59, 3.4, 42.39], [-7.45, -6.46, 40.36], [-4.65, 1.6, 40.36], [-6.52, -8.25, 38.36], [-5.58, 3.4, 38.33], [-7.42, -6.48, 36.3], [-4.65, 1.58, 36.28], [-6.55, -8.29, 34.16], [-5.6, 3.39, 34.46]], "relaxed_positions_A": [[-6.51, -0.21, 6.83], [-6.52, -3.23, 6.85], [-4.66, -4.42, 8.45], [-4.65, -1.73, 9.44], [-6.52, -4.42, 10.42], [-6.52, -1.73, 11.41], [-4.65, -2.92, 13.0], [-4.65, -0.56, 13.04], [-6.52, -4.36, 16.25], [-6.52, -2.0, 16.28], [-4.65, -3.19, 17.88], [-4.65, -0.5, 18.86], [-6.52, -3.19, 19.84], [-6.52, -0.5, 20.82], [-4.65, -1.69, 22.42], [-4.65, -4.71, 22.45], [-6.52, -3.13, 25.66], [-6.52, -0.77, 25.7], [-4.65, -1.96, 27.29], [-4.64, -4.67, 28.31], [-6.51, -1.94, 29.24], [-6.52, -4.68, 30.24], [-4.58, -0.52, 31.97], [-4.65, -3.3, 31.58], [-10.24, -5.59, 6.83], [-6.52, 2.14, 6.85], [-4.66, 0.96, 8.45], [-8.38, -7.1, 9.44], [-6.52, 0.96, 10.42], [-6.52, 3.65, 11.41], [-4.65, 2.45, 13.0], [-8.38, -5.94, 13.04], [-6.52, 1.01, 16.25], [-6.52, 3.38, 16.28], [-4.65, 2.18, 17.88], [-8.38, -5.88, 18.86], [-6.52, 2.18, 19.84], [-10.24, -5.88, 20.82], [-8.38, -7.07, 22.42], [-4.65, 0.67, 22.45], [-6.52, 2.24, 25.66], [-6.52, 4.61, 25.7], [-8.38, -7.34, 27.29], [-4.66, 0.72, 28.33], [-6.52, 3.4, 29.24], [-6.52, 0.73, 30.3], [-8.44, -6.0, 31.71], [-4.74, 2.16, 31.88], [-2.79, -0.21, 6.83], [-2.8, -3.23, 6.85], [-8.38, 0.96, 8.45], [-0.93, -1.73, 9.44], [-2.79, -4.42, 10.42], [-2.79, -1.73, 11.41], [-8.38, 2.45, 13.0], [-0.93, -0.56, 13.04], [-2.79, -4.36, 16.25], [-2.79, -2.0, 16.28], [-8.38, 2.18, 17.88], [-0.93, -0.5, 18.86], [-2.79, -3.19, 19.84], [-2.79, -0.5, 20.82], [-0.93, -1.69, 22.42], [-8.38, 0.67, 22.45], [-2.79, -3.13, 25.66], [-2.79, -0.77, 25.7], [-0.93, -1.96, 27.29], [-8.38, 0.73, 28.33], [-2.79, -1.96, 29.24], [-2.77, -4.7, 30.3], [-0.93, -0.62, 31.58], [-8.45, 1.97, 31.98], [-6.51, -5.59, 6.83], [-6.52, -8.61, 6.85], [-4.66, -9.79, 8.45], [-4.65, -7.1, 9.44], [-2.79, 0.96, 10.42], [-6.52, -7.11, 11.41], [-4.65, -8.3, 13.0], [-4.65, -5.94, 13.04], [-2.79, 1.01, 16.25], [-6.52, -7.38, 16.28], [-4.65, -8.57, 17.88], [-4.65, -5.88, 18.86], [-6.52, -8.57, 19.84], [-6.52, -5.88, 20.82], [-4.65, -7.07, 22.42], [-0.93, 0.67, 22.45], [-6.52, -8.51, 25.66], [-6.52, -6.14, 25.7], [-4.65, -7.34, 27.29], [-4.67, -10.0, 28.31], [-6.51, -7.35, 29.28], [-2.82, 0.78, 30.29], [-4.74, -6.01, 31.99], [-4.57, -8.67, 31.99], [-2.79, -5.59, 6.83], [-10.24, -3.23, 6.85], [-8.38, -4.42, 8.45], [-8.38, -1.73, 9.44], [-10.24, -4.42, 10.42], [-2.79, -7.11, 11.41], [-8.38, -2.92, 13.0], [-8.38, -0.56, 13.04], [-10.24, -4.36, 16.25], [-2.79, -7.38, 16.28], [-8.38, -3.19, 17.88], [-8.38, -0.5, 18.86], [-10.24, -3.19, 19.84], [-2.79, -5.88, 20.82], [-8.38, -1.69, 22.42], [-8.38, -4.71, 22.45], [-10.24, -3.13, 25.66], [-2.79, -6.14, 25.7], [-8.38, -1.96, 27.29], [-8.38, -4.65, 28.28], [-2.8, -7.33, 29.28], [-10.23, -4.61, 30.24], [-8.29, -0.71, 31.88], [-8.31, -3.29, 31.72], [-7.44, 2.5, 44.39], [-8.38, -0.19, 44.38], [-6.51, 0.71, 42.44], [-1.86, -3.77, 42.41], [-7.45, 2.5, 40.38], [-8.38, -0.19, 40.38], [-6.52, 0.71, 38.38], [-1.86, -3.77, 38.37], [-7.42, 2.48, 36.32], [-8.37, -0.17, 36.3], [-6.52, 0.71, 34.11], [-1.85, -3.73, 34.41], [-9.31, -2.88, 44.39], [-10.24, -5.57, 44.38], [-8.37, -4.67, 42.44], [-3.72, -9.15, 42.41], [-9.31, -2.88, 40.38], [-10.24, -5.57, 40.38], [-8.38, -4.67, 38.36], [-3.73, -9.16, 38.36], [-9.33, -2.86, 36.3], [-10.24, -5.54, 36.3], [-8.38, -4.67, 34.26], [-3.73, -9.1, 34.39], [-3.72, -4.67, 44.39], [-4.65, -7.36, 44.38], [-2.79, -6.46, 42.44], [-5.58, -5.56, 42.41], [-3.72, -4.67, 40.38], [-4.65, -7.36, 40.38], [-2.79, -6.46, 38.38], [-5.58, -5.56, 38.36], [-3.69, -4.68, 36.3], [-4.65, -7.36, 36.33], [-2.76, -6.41, 34.2], [-5.58, -5.61, 34.4], [-5.58, -1.08, 44.39], [-6.52, -3.77, 44.38], [-4.65, -2.88, 42.44], [-7.45, -1.98, 42.41], [-5.58, -1.08, 40.38], [-6.51, -3.77, 40.38], [-4.66, -2.88, 38.37], [-7.45, -1.99, 38.36], [-5.61, -1.07, 36.32], [-6.51, -3.79, 36.3], [-4.66, -2.9, 34.33], [-7.44, -1.97, 34.45], [-1.86, 0.71, 44.39], [-2.79, -1.98, 44.38], [-0.93, -1.08, 42.44], [-3.72, -0.19, 42.41], [-1.86, 0.71, 40.38], [-2.79, -1.98, 40.38], [-0.93, -1.09, 38.37], [-3.73, -0.19, 38.37], [-1.89, 0.72, 36.3], [-2.79, -1.98, 36.34], [-0.92, -1.06, 34.33], [-3.73, -0.23, 34.41], [-7.44, -6.46, 44.39], [-4.65, 1.6, 44.38], [-6.51, -8.25, 42.44], [-5.58, 3.4, 42.41], [-7.45, -6.46, 40.38], [-4.65, 1.6, 40.38], [-6.52, -8.25, 38.38], [-5.58, 3.4, 38.36], [-7.42, -6.48, 36.3], [-4.66, 1.58, 36.3], [-6.54, -8.3, 34.2], [-5.59, 3.38, 34.44]], "largest_force_eV_per_A": 0.015}, "notes_on_the_results": {"warnings": ["The Fermi level has reached r²SCAN's own conduction band, whose carriers hold it back, so the barriers are less sure. The edges are read just behind the relaxed atoms."]}, "run_times": ["structure search with the learned potential PET-MAD and D3 (192 atoms): 284 s on 16 vCPUs (AMD EPYC).", "r²SCAN+rVV10 potentials and edges of a bulk crystal in our DFT code (8 atoms): 6 s on 16 vCPUs (AMD EPYC).", "HSE06 band edges of a bulk crystal in our DFT code (8 atoms): 15 s on 16 vCPUs (AMD EPYC).", "r²SCAN+rVV10 relaxation of a slab in our DFT code, 5 runs (72 to 192 atoms): 28 to 1,033 s each on 16 vCPUs (AMD EPYC, Intel Xeon).", "r²SCAN+rVV10 single point of a slab in our DFT code, 2 runs (192 atoms): 641 to 823 s each on 60 vCPUs (Intel Xeon).", "r²SCAN+rVV10 single point of a slab in our DFT code, 3 runs (72 to 120 atoms): 48 to 465 s each on 16 vCPUs (AMD EPYC, Intel Xeon)."]}